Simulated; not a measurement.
{"formula": "CmBr2", "space_group": "P6_3/mmc", "property": "altermagnetism and spin splitting", "method": {"name": "r²SCAN+rVV10", "program": "dft", "known_error": "Its classing of a given order agreed with a second analysis for all 137 antiferromagnets in our tests, so it is as sure as the calculated order and structure."}, "notes": ["These values belong to the calculated collinear order, which may well not be the real one, and another order would have others.", "The values leave out spin–orbit coupling.", "The remaining notes are on the crystal's structure and ground state.", "Nearly all the compounds of Cm from which the hull is built are copies of like elements' compounds, so a missing competing phase is likelier than usual.", "r²SCAN+rVV10 can choose the wrong magnetic order, or give one to a crystal that really has none."], "caution": "The crystal's structure or ground state is in some doubt; see the notes after the results.", "structure": {"cell": {"a": 3.877, "c": 13.989}, "sites": [["Cm", "2b", 0, 0, 0.25], ["Br", "4f", "1/3", "2/3", 0.1119]], "relaxed_in": "r²SCAN+rVV10", "starting_structure": "a guess, made by putting other elements into another crystal's structure, with its cell estimated from like compounds, by learned potentials and a fit to DFT's volumes"}, "values": {"is_altermagnet": false, "largest_spin_moment_within_a_sphere_μB": 7.11}, "ground_state": {"method": "r²SCAN+rVV10", "program": "dft", "energy_above_hull_meV_per_atom": 0, "magnetic_order": "antiferromagnetic", "kind_of_order_is_decided_in_this_method": false}, "notes_on_the_results": {"notes": ["In the calculated order, spins are parallel out to 6.72 Å, and opposed in all of the Cm–Cm pairs at 6.99 Å and in none at 7.75 Å. The real crystal's pattern can be another.", "It isn't an altermagnet, since an inversion takes one spin's atoms to the other's, which makes the two spins' bands the same at every k-point. None of the orders that were searched is one.", "The remaining notes are on the crystal's structure and ground state.", "The magnetic order is undecided, since the lowest states are too close to rank with confidence.", "The gap depends on the order: in r²SCAN+rVV10 and on the same k-points, another state, with a net moment of 8.0 μB per formula unit, has a gap that is 0.24 eV narrower.", "In r²SCAN+rVV10, a gap as narrow as this crystal's is often half the real one, or less."]}}